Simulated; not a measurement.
{"series": "Adsorption of SiI4 on bare oxides", "what_changes": "the oxide", "about": "These values are gathered from the members' own records, and the series may have further members that aren't given here. A pair of members is compared in the methods that have both. The methods disagree on it if two put it in opposite orders, each by more than any stated margin, and it's otherwise too close to tell if one is within that margin. Signs are counted likewise. A percentage is null where the mean size is within the margin. Agreement between methods doesn't show that they're right.", "quantities": [{"quantity": "adsorption energy, in eV", "methods_and_checks": ["Plane-wave PAW DFT, with one adsorbate in a periodic slab's cell. A learned potential proposed the poses, r²SCAN+rVV10 relaxed the best, and the other functionals took its lowest structure, which they relaxed again on metals and left as it was elsewhere, so another form may be lower in them. Each value is for the lowest structure found in which the adsorbate stays whole, counted from the clean slab and the free adsorbate, and is negative for binding. A member that reacted in every start, or in effect in its lowest structure, is missing. Reactions weren't searched for and no barrier was calculated, so a member with no remark on a lower product may be only metastable too. Members can also differ in their cell, as each one's coverage shows, and unlike surfaces in their slab's thickness and in how fully they're ended."], "members": [{"member": "bare α-Al₂O₃(0001)", "note": "0.7 per nm²; I bonded to the surface's Al at 2.98 Å; the search also met a lower product of a reaction, at -2.99 eV in r²SCAN+rVV10; its class is unchecked against measurements", "r²SCAN+rVV10": -1.06, "rev-vdW-DF2": -0.94, "RPBE-D3": -1.0, "HSE06-D3": -1.5, "ωB97M-V": -1.09}, {"member": "bare anatase TiO₂(101)", "note": "0.9 per nm²; I bonded to the surface's Ti at 2.83 Å; the search also met a lower product of a reaction, at -1.87 eV in r²SCAN+rVV10; its class is unchecked against measurements", "r²SCAN+rVV10": -1.13, "rev-vdW-DF2": -0.85, "RPBE-D3": -0.65, "HSE06-D3": -1.66, "ωB97M-V": -1.12}, {"member": "bare monoclinic HfO₂(-111)", "note": "0.8 per nm²; I bonded to the surface's Hf at 3.34 Å; the search also met a lower product of a reaction, at -3.31 eV in r²SCAN+rVV10; its class is unchecked against measurements", "r²SCAN+rVV10": -1.1, "rev-vdW-DF2": -0.86, "RPBE-D3": -0.85, "HSE06-D3": -1.49, "ωB97M-V": -1.19}], "agreement": {"margin": 0.05, "all methods": {"on_each_member's_sign": {"agree": 3, "disagree": 0}, "on_each_pair's_order": {"agree": 0, "disagree": 3}}, "rev-vdW-DF2 against r²SCAN+rVV10": {"on_each_member's_sign": {"agree": 3, "disagree": 0}, "on_each_pair's_order": {"agree": 0, "disagree": 1, "too_close_to_tell": 2}, "mean_difference": 0.213, "mean_absolute_difference_as_percent_of_the_mean_size": 19.5, "mean_absolute_difference_in_changes_between_members_as_percent_of_their_mean_size": null}, "RPBE-D3 against r²SCAN+rVV10": {"on_each_member's_sign": {"agree": 3, "disagree": 0}, "on_each_pair's_order": {"agree": 0, "disagree": 1, "too_close_to_tell": 2}, "mean_difference": 0.263, "mean_absolute_difference_as_percent_of_the_mean_size": 24.0, "mean_absolute_difference_in_changes_between_members_as_percent_of_their_mean_size": null}, "HSE06-D3 against r²SCAN+rVV10": {"on_each_member's_sign": {"agree": 3, "disagree": 0}, "on_each_pair's_order": {"agree": 1, "disagree": 0, "too_close_to_tell": 2}, "mean_difference": -0.453, "mean_absolute_difference_as_percent_of_the_mean_size": 41.3, "mean_absolute_difference_in_changes_between_members_as_percent_of_their_mean_size": null}, "ωB97M-V against r²SCAN+rVV10": {"on_each_member's_sign": {"agree": 3, "disagree": 0}, "on_each_pair's_order": {"agree": 0, "disagree": 0, "too_close_to_tell": 3}, "mean_difference": -0.0367, "mean_absolute_difference_as_percent_of_the_mean_size": 4.0, "mean_absolute_difference_in_changes_between_members_as_percent_of_their_mean_size": null}}}]}